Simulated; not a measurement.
{"title": "S dissolved in WSi₂, between its sites and at its vacancies", "series": ["Light impurities in WSi₂, at Si vacancies", "Light impurities in WSi₂, at W vacancies", "Light impurities in WSi₂, between the sites", "S in silicides, at vacancies", "S in silicides, between the sites"], "method": "Plane-wave PAW DFT in VASP 6.6.1, in a neutral periodic cell of the ideal crystal, of fixed size, with no spin–orbit coupling. The supercells have no spin, though PBEsol tested the guest's main structures for a moment. The learned potentials PET-OMat-S 1.0 and PET-MAD-S 1.6 proposed structures and shaped the optimiser's steps, and give none of the values. r²SCAN relaxed them with quicker settings: a coarse 2×2×2 k-mesh, a smearing of 0.2 eV, a cutoff of 400 eV, and softer PAW datasets, some with fewer semicore shells. Those also gave the guest's force constants, by central differences with the host held still. Its final energies are single points at 500 eV, with the recommended or harder datasets, on a 4×4×4 mesh in the coarse mesh's density (Harris's energy), extrapolated from a smearing of 0.1 eV to none. For those each structure was given any symmetry that it had within 0.1 Å, and stretched to those datasets' lattice, which was relaxed at 800 eV. r²SCAN+rVV10, PBEsol and RPBE gave single points at those structures on the coarse mesh, stretched to each one's own lattice (for r²SCAN+rVV10 only to first order, by the pressure), and take r²SCAN's correction for the mesh and its force constants. Each relaxed its own gases and elements.", "search": "Each potential relaxed the guest from starts all over the crystal and within 2.8 Å of each vacancy, and shook the lowest forms. Forms with a neighbour of another element in the vacancy, and the guest at that neighbour's site, were also sought. r²SCAN screened the unlike low ones by single points, and relaxed the likeliest. A lower form can be missed, and the guest meets no other defect or guest. Twenty random cases were searched again, harder and from another seed but with the same potentials. They gave no lower interstitial, and one trap that was 0.04 eV lower. ", "definitions": "A solution energy is that of putting one guest atom in the crystal, in the lowest form found, and is positive where that costs energy. It's static unless it has the zero-point energies, of the guest and the gas alone. At a vacancy the guest may take the empty site or lie beside it, and the removed atom joins its own pure element (diamond-cubic Si; body-centred cubic W), so those energies are lower in a crystal that is poor in that element, and the sites are not for one equilibrium. A binding energy is that gained when an interstitial guest meets a vacancy that is already there. A solubility is the guests per host atom in equilibrium with 1 bar of each named gas, for an ideal gas and guests that don't meet. Above about −2 it only says how far the guest's activity must fall for the solution to be dilute, and any compound that the guest forms with the host would cap it. Values at a temperature count the guest's own harmonic vibrations and its equivalent places, but not the host's vibrations, expansion, melting or changes of phase, which can be worth a decade or two. A relaxation volume is the defect's swelling of the crystal at a fixed shape: the rise in the cell's pressure times its volume, over the bulk modulus for an even scaling of the perfect crystal. A free crystal's can differ much where the crystal is anisotropic or its atoms shift under pressure, and a small one even in sign. The strain energy is roughly what the even swelling would release, and hasn't been taken off.", "known_errors": "We found no sound measurement for this sort of guest and host, so these values are unchecked. In tests, a still finer mesh moved solution and binding energies by up to 0.07 eV (6%) in eight cases, harder datasets at 600 eV by up to 0.04 eV (1%) in six, and a self-consistent density moved five solution energies by up to 0.03 eV (1%). Seventeen metals' vacancies were within 3% of a second program's. The fine mesh's own correction can be 0.6 eV (20 to 60%), so the other methods, which borrow it, aren't wholly independent. The cell's size wasn't tested. Relaxation volumes come from the coarse mesh, and were up to 12% off for five interstitials, and probably about 20% for copper's vacancy, though one doubtful test gave 50%.", "doubts": ["Some of these results are doubtful; see the notes after them."], "host": {"name": "WSi₂", "structure": "tetragonal MoSi₂ type", "space_group": "I4/mmm (139)", "r²SCAN lattice constants, Å": [3.213, 3.213, 7.805], "r²SCAN bulk modulus, under a uniform stretch with no relaxation, GPa": 238, "supercell": "192 sites, about 15 Å or more from their images", "formation energy, eV per atom": {"r²SCAN": -0.3, "r²SCAN+rVV10": -0.33, "PBEsol": -0.45, "RPBE": -0.31}, "r²SCAN mean Bader charges, e": {"W": 0.08, "Si": -0.04}}, "forms": {"as an interstitial": {"solution energy, eV": {"from S₂ gas": {"static": {"r²SCAN": 6.58, "r²SCAN+rVV10": 6.46, "PBEsol": 5.75, "RPBE": 6.17}, "with zero-point energies": {"r²SCAN": 6.65, "r²SCAN+rVV10": 6.52, "PBEsol": 5.81, "RPBE": 6.24}}, "from H₂S, leaving H₂": {"static": {"r²SCAN": 7.4, "r²SCAN+rVV10": 7.27, "PBEsol": 6.72, "RPBE": 6.94}, "with zero-point energies": {"r²SCAN": 7.35, "r²SCAN+rVV10": 7.22, "PBEsol": 6.67, "RPBE": 6.9}}}, "agreement": "r²SCAN, r²SCAN+rVV10, PBEsol and RPBE put the static solution energy from S₂ gas from 5.75 to 6.58 eV, a spread of 13% of r²SCAN's value.", "log₁₀ of the solubility in this form": {"under S₂": {"100 °C": {"r²SCAN": -94.7, "r²SCAN+rVV10": -93.1, "PBEsol": -83.5, "RPBE": -89.2}, "400 °C": {"r²SCAN": -54.9, "r²SCAN+rVV10": -53.9, "PBEsol": -48.6, "RPBE": -51.8}, "800 °C": {"r²SCAN": -36.3, "r²SCAN+rVV10": -35.7, "PBEsol": -32.4, "RPBE": -34.4}}, "under H₂S and H₂": {"100 °C": {"r²SCAN": -102.6, "r²SCAN+rVV10": -100.9, "PBEsol": -93.4, "RPBE": -96.6}, "400 °C": {"r²SCAN": -58.2, "r²SCAN+rVV10": -57.3, "PBEsol": -53.1, "RPBE": -54.8}, "800 °C": {"r²SCAN": -37.5, "r²SCAN+rVV10": -36.9, "PBEsol": -34.3, "RPBE": -35.4}}}, "r²SCAN's lowest form": {"form": "The guest lies 1.67 Å from the nearest site, which is one of Si.", "guest's nearest atoms' distances, Å": {"Si": [2.11, 2.11, 2.57, 2.57, 2.65, 2.65], "W": [2.19, 2.19]}, "guest's Bader charge, e": -1.66, "guest's Bader volume, Å³": 14.5, "quanta of the guest's vibrations, meV": [50, 54, 69], "relaxation volume, Å³": 23.9, "strain energy of the fixed cell, eV": 0.16, "atoms around the guest (x y z from it, Å)": "Si 2.00 0.00 0.66; Si -2.00 0.00 0.66; W 0.00 -1.95 -1.01; W 0.00 1.95 -1.01; Si 0.00 1.75 1.88; Si 0.00 -1.75 1.88; Si 1.55 0.00 -2.15; Si -1.55 0.00 -2.15; W 1.62 0.00 3.10; W -1.62 0.00 3.10"}}, "at the Si vacancy": {"lone vacancy's formation energy, eV": {"r²SCAN": 1.92, "r²SCAN+rVV10": 2.06, "PBEsol": 2.23, "RPBE": 1.74}, "solution energy, with the making of the vacancy, eV": {"from S₂ gas": {"static": {"r²SCAN": 1.48, "r²SCAN+rVV10": 1.31, "PBEsol": 1.04, "RPBE": 1.65}, "with zero-point energies": {"r²SCAN": 1.52, "r²SCAN+rVV10": 1.34, "PBEsol": 1.07, "RPBE": 1.69}}, "from H₂S, leaving H₂": {"static": {"r²SCAN": 2.3, "r²SCAN+rVV10": 2.12, "PBEsol": 2.01, "RPBE": 2.42}, "with zero-point energies": {"r²SCAN": 2.22, "r²SCAN+rVV10": 2.04, "PBEsol": 1.93, "RPBE": 2.35}}}, "binding energy, eV": {"static": {"r²SCAN": 7.02, "r²SCAN+rVV10": 7.2, "PBEsol": 6.94, "RPBE": 6.26}, "with zero-point energies": {"r²SCAN": 7.05, "r²SCAN+rVV10": 7.24, "PBEsol": 6.98, "RPBE": 6.3}}, "agreement": "r²SCAN, r²SCAN+rVV10, PBEsol and RPBE put the static binding energy from 6.26 to 7.20 eV, a spread of 13% of r²SCAN's value.", "log₁₀ of the vacancies per host atom that would trap half of the guests": {"100 °C": {"r²SCAN": -95.4, "r²SCAN+rVV10": -97.8, "PBEsol": -94.3, "RPBE": -85.1}, "400 °C": {"r²SCAN": -53.0, "r²SCAN+rVV10": -54.4, "PBEsol": -52.5, "RPBE": -47.4}, "800 °C": {"r²SCAN": -33.4, "r²SCAN+rVV10": -34.3, "PBEsol": -33.1, "RPBE": -29.9}}, "in r²SCAN": {"form": "The guest is on a site of Si, 0.05 Å from its centre.", "guest's nearest atoms' distances, Å": {"W": [2.55, 2.55, 2.55, 2.55, 2.64], "Si": [2.62, 2.72, 2.72, 2.72, 2.72, 3.23, 3.23, 3.23, 3.23]}, "guest's Bader charge, e": -0.89, "guest's Bader volume, Å³": 14.6, "quanta of the guest's vibrations, meV": [37, 37, 37], "relaxation volume, Å³": 0.9, "strain energy of the fixed cell, eV": 0.0, "atoms around the guest (x y z from it, Å)": "W 1.58 -1.58 1.22; W 1.58 1.58 1.22; W -1.58 -1.58 1.22; W -1.58 1.58 1.22; Si 0.00 0.00 2.62; W 0.00 0.00 -2.64; Si 1.65 -1.65 -1.40; Si 1.65 1.65 -1.40; Si -1.65 1.65 -1.40; Si -1.65 -1.65 -1.40; Si 0.00 3.23 -0.05; Si 0.00 -3.23 -0.05; Si 3.23 0.00 -0.05; Si -3.23 0.00 -0.05"}}, "at the W vacancy": {"lone vacancy's formation energy, eV": {"r²SCAN": 3.23, "r²SCAN+rVV10": 3.31, "PBEsol": 3.13, "RPBE": 2.85}, "solution energy, with the making of the vacancy, eV": {"from S₂ gas": {"static": {"r²SCAN": 4.7, "r²SCAN+rVV10": 4.54, "PBEsol": 3.96, "RPBE": 4.43}, "with zero-point energies": {"r²SCAN": 4.73, "r²SCAN+rVV10": 4.57, "PBEsol": 3.99, "RPBE": 4.46}}, "from H₂S, leaving H₂": {"static": {"r²SCAN": 5.52, "r²SCAN+rVV10": 5.36, "PBEsol": 4.93, "RPBE": 5.2}, "with zero-point energies": {"r²SCAN": 5.44, "r²SCAN+rVV10": 5.27, "PBEsol": 4.85, "RPBE": 5.12}}}, "binding energy, eV": {"static": {"r²SCAN": 5.11, "r²SCAN+rVV10": 5.23, "PBEsol": 4.92, "RPBE": 4.6}, "with zero-point energies": {"r²SCAN": 5.14, "r²SCAN+rVV10": 5.26, "PBEsol": 4.95, "RPBE": 4.63}}, "agreement": "r²SCAN, r²SCAN+rVV10, PBEsol and RPBE put the static binding energy from 4.60 to 5.23 eV, a spread of 12% of r²SCAN's value.", "log₁₀ of the vacancies per host atom that would trap half of the guests": {"100 °C": {"r²SCAN": -70.0, "r²SCAN+rVV10": -71.6, "PBEsol": -67.4, "RPBE": -63.1}, "400 °C": {"r²SCAN": -39.2, "r²SCAN+rVV10": -40.1, "PBEsol": -37.8, "RPBE": -35.3}, "800 °C": {"r²SCAN": -24.9, "r²SCAN+rVV10": -25.5, "PBEsol": -24.0, "RPBE": -22.5}}, "in r²SCAN": {"form": "The guest lies 0.85 Å from the nearest site, which is one of W. Site with no atom of its own within 0.7 Å: W (0.8 Å from the guest).", "guest's nearest atoms' distances, Å": {"Si": [2.07, 2.37, 2.37, 2.37, 2.37]}, "guest's Bader charge, e": -1.56, "guest's Bader volume, Å³": 17.0, "quanta of the guest's vibrations, meV": [25, 25, 56], "relaxation volume, Å³": 7.1, "strain energy of the fixed cell, eV": 0.01, "atoms around the guest (x y z from it, Å)": "Si 0.00 0.00 -2.07; Si 1.65 -1.65 -0.41; Si 1.65 1.65 -0.41; Si -1.65 1.65 -0.41; Si -1.65 -1.65 -0.41; Si 1.58 1.58 2.11; Si 1.58 -1.58 2.11; Si -1.58 -1.58 2.11; Si -1.58 1.58 2.11; W 0.00 3.26 0.86; W 0.00 -3.26 0.86; W 3.26 0.00 0.86; W -3.26 0.00 0.86; Si 0.00 0.00 3.41"}}}, "notes_on_the_results": {"doubts": ["Vacancies' energies converge slowly with the cell's size in MoSi₂ and WSi₂. "]}, "run_times": ["a perfect crystal, relaxed in r²SCAN in VASP, 4 runs (1 to 3 atoms): 74 to 657 s each on 32 vCPUs (AMD EPYC, Intel Xeon).", "a perfect crystal, relaxed in PBEsol in VASP, 3 runs (1 to 3 atoms): 35 to 256 s each on 32 vCPUs (AMD EPYC).", "a perfect crystal, relaxed in RPBE in VASP, 3 runs (1 to 3 atoms): 33 to 394 s each on 32 vCPUs (AMD EPYC, Intel Xeon).", "a perfect crystal, relaxed in r²SCAN+rVV10 in VASP, 3 runs (1 to 3 atoms): 73 to 430 s each on 32 vCPUs (AMD EPYC).", "a reference gas, relaxed in r²SCAN in VASP, with its vibrations, 3 runs (2 to 3 atoms): 197 to 384 s each on 16 vCPUs (AMD EPYC).", "a reference gas, relaxed in PBEsol in VASP, with its vibrations, 3 runs (2 to 3 atoms): 159 to 232 s each on 16 vCPUs (AMD EPYC).", "a reference gas, relaxed in RPBE in VASP, with its vibrations, 3 runs (2 to 3 atoms): 90 to 222 s each on 16 vCPUs (AMD EPYC, Intel Xeon).", "a reference gas, relaxed in r²SCAN+rVV10 in VASP, with its vibrations, 3 runs (2 to 3 atoms): 550 to 1,131 s each on 16 vCPUs (AMD EPYC, Intel Xeon).", "single points in r²SCAN and r²SCAN+rVV10 in VASP, with Bader charges by critic2, and r²SCAN's levels on the fine mesh, 9 runs (191 to 193 atoms): 4,660 to 14,353 s each on 32 vCPUs (AMD EPYC, Intel Xeon).", "a PBEsol single point in VASP, on the coarse mesh, 9 runs (191 to 193 atoms): 1,348 to 2,949 s each on 16 vCPUs (AMD EPYC, Intel Xeon).", "a RPBE single point in VASP, on the coarse mesh, 9 runs (191 to 193 atoms): 1,541 to 3,110 s each on 16 vCPUs (AMD EPYC, Intel Xeon).", "a search for forms and paths with the learned potential PET-OMat-S 1.0, which only proposes structures (193 atoms): 2,573 s on 8 vCPUs (AMD EPYC).", "a search for forms and paths with the learned potential PET-MAD-S 1.6, which only proposes structures (193 atoms): 2,007 s on 8 vCPUs (AMD EPYC).", "the choice of the next runs, with any further paths from the learned potential PET-OMat-S 1.0, 5 runs: 2 to 3 s each on 4 vCPUs (AMD EPYC, Intel Xeon).", "a r²SCAN single point in VASP, to screen a proposed structure, 37 runs (191 to 193 atoms): 1,353 to 4,327 s each on 16 vCPUs (AMD EPYC, Intel Xeon).", "a r²SCAN relaxation in VASP, with the guest's force constants, 3 runs (192 to 193 atoms): 3,824 to 8,708 s each on 32 vCPUs (AMD EPYC, Intel Xeon).", "a r²SCAN search for a saddle in VASP, with the guest's force constants and a descent to its ends, 3 runs (193 atoms): 7,915 to 12,342 s each on 32 vCPUs (AMD EPYC, Intel Xeon).", "a r²SCAN search for a saddle in VASP, from an elastic band, with the guest's force constants and a descent to its ends, 2 runs (193 atoms): 29,250 to 34,688 s each on 32 vCPUs (AMD EPYC, Intel Xeon).", "PBEsol single points in VASP, with and without spin, 4 runs (192 to 193 atoms): 3,804 to 4,899 s each on 16 vCPUs (AMD EPYC).", "a search for single sites' forms with the learned potential PET-MAD-S 1.6, which only proposes structures, 2 runs (191 atoms): 681 to 781 s each on 4 vCPUs (AMD EPYC).", "a search for single sites' forms with the learned potential PET-OMat-S 1.0, which only proposes structures, 2 runs (191 atoms): 426 to 678 s each on 4 vCPUs (AMD EPYC).", "a r²SCAN relaxation in VASP, 2 runs (191 atoms): 2,045 to 2,592 s each on 32 vCPUs (AMD EPYC).", "a search for the guest's forms at a vacancy with the learned potential PET-OMat-S 1.0, which only proposes structures, 4 runs (192 atoms): 152 to 317 s each on 8 vCPUs (AMD EPYC, Intel Xeon).", "a search for the guest's forms at a vacancy with the learned potential PET-MAD-S 1.6, which only proposes structures, 2 runs (192 atoms): 350 to 431 s each on 8 vCPUs (AMD EPYC, Intel Xeon)."]}